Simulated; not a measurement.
{"formula": "CaLuO(BO3)", "space_group": "Pnma", "property": "effective masses", "method": {"name": "r²SCAN without spin–orbit coupling or phonons, as the bare bands' conductivity masses, averaged over each edge's carriers at 300 K", "program": "The DFT code and BoltzTraP2 26.3.1", "known_error": "We have no test on bands as narrow as its holes', whose masses depend strongly on the functional, and whose real carriers often hop as small polarons, while in our tests the electrons' masses of 12 semiconductors were 8% off HSE06's."}, "notes": ["A carrier's mass is the harmonic mean over directions.", "The distance to the next band is the least at one k-point, among the states within 0.1 eV of the edge.", "r²SCAN puts lutetium's filled 4f level too high, so it may form the valence top here or mix into it, where a real crystal's doesn't.", "The remaining notes are on the crystal's structure and ground state.", "The gap in r²SCAN is typically 20 to 30% too narrow, by our tests."], "structure": {"cell": {"a": 10.396, "b": 3.51, "c": 9.467}, "sites": [["Ca", "4c", 0.0851, 0.25, 0.1636], ["Lu", "4c", 0.1093, 0.25, 0.5872], ["B", "4c", 0.2016, 0.25, 0.8676], ["O", "4c", 0.0082, 0.25, 0.3839], ["O", "4c", 0.0684, 0.25, 0.8573], ["O", "4c", 0.2587, 0.25, 0.9987], ["O", "4c", 0.2728, 0.25, 0.7442]], "relaxed_in": "r²SCAN", "starting_structure": "a guess, made by putting other elements into another crystal's structure, and relaxing or resizing it with learned potentials"}, "values": {"electron_mass_mₑ": 0.54, "electron_masses_by_direction_mₑ": {"along b": 0.39, "along c": 0.64, "along a": 0.7}, "electron_density_of_states_mass_mₑ": 0.54, "effective_density_of_conduction_states_at_300_K_per_cm3": 1e+19, "conduction_bottom_at": "Γ", "distance_to_the_next_conduction_band_eV": 0.37, "hole_mass_mₑ": 3.9, "hole_masses_by_direction_mₑ": {"along c": 3.6, "along b": 3.8, "along a": 4.4}, "hole_density_of_states_mass_mₑ": 7.7, "effective_density_of_valence_states_at_300_K_per_cm3": 5.3e+20, "valence_top_at": "Γ", "distance_to_the_next_valence_band_eV": 0.0}, "ground_state": {"method": "r²SCAN", "program": "dft", "energy_above_hull_meV_per_atom": 0, "magnetic_order": "none"}, "notes_on_the_results": {"notes": ["Two bands meet at the valence top, to within 5 meV."]}, "run_times": {"this_property": ["r²SCAN single point with band energies, 6 runs (28 atoms, 32 k-points): from 11 s (bands at 40 k-points) to 75 s (bands at 202 k-points) on 16 vCPUs, summing to 3.6 min.", "r²SCAN single point with band energies (28 atoms, 32 k-points, bands at 1 k-point): 90 s on 4 vCPUs (Intel Xeon).", "BoltzTraP2, band interpolation and Boltzmann transport (28 atoms, 10 bands, 511 irreducible k-points): 20 s on 4 vCPUs (AMD EPYC).", "Together these used 65 vCPU-minutes."]}}